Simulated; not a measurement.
{"formula": "BaZnSi3O8", "space_group": "P-1", "property": "infrared spectrum", "method": {"name": "r²SCAN, from the harmonic vibrations at Γ and the Born charges", "program": "dft", "known_error": "In our tests of r²SCAN on 200 measured infrared and Raman lines of 41 crystals, half of the frequencies were within 1.6% and nine in ten within 7%, soft ones worst, but no intensity was compared with a measurement."}, "notes": ["By symmetry, the optical modes are 39Ag, seen in Raman spectra alone; and 36Au, seen in infrared spectra alone.", "Only a few kinds of bond are examined in naming a mode's motion, so it may also stretch others.", "The lines are at their harmonic, transverse frequencies. Stability away from Γ wasn't calculated. Intensities are areas, averaged over directions and for a mole of the formula as it's written. A relative one has the largest as 100, and is null where symmetry forbids the line. Only the main shares of the kinetic energy are given.", "The remaining notes are on the crystal's structure and ground state.", "The gap in r²SCAN is typically 20 to 30% too narrow, by our tests."], "caution": "Some of these results are doubtful; see the notes after them.", "values": {"infrared_active_lines": 36, "strongest_line_cm-1": 973, "its_intensity_km_per_mol": 1182, "total_intensity_km_per_mol": 8855, "highest_polar_longitudinal_frequency_cm-1": 1179, "lines": [{"frequency_cm-1": 50, "symmetry": "Ag", "relative_intensity": null, "raman_active": true, "kinetic_energy": "Ba 57%, O 28%"}, {"frequency_cm-1": 61, "symmetry": "Ag", "relative_intensity": null, "raman_active": true, "kinetic_energy": "Ba 76%"}, {"frequency_cm-1": 68, "symmetry": "Au", "relative_intensity": 3, "raman_active": false, "kinetic_energy": "Ba 53%, O 26%, Zn 15%"}, {"frequency_cm-1": 74, "symmetry": "Ag", "relative_intensity": null, "raman_active": true, "kinetic_energy": "O 55%, Ba 17%, Zn 15%"}, {"frequency_cm-1": 79, "symmetry": "Au", "relative_intensity": 0, "raman_active": false, "kinetic_energy": "O 76%"}, {"frequency_cm-1": 90, "symmetry": "Ag", "relative_intensity": null, "raman_active": true, "kinetic_energy": "O 54%, Zn 20%"}, {"frequency_cm-1": 97, "symmetry": "Ag", "relative_intensity": null, "raman_active": true, "kinetic_energy": "O 52%, Ba 39%"}, {"frequency_cm-1": 104, "symmetry": "Au", "relative_intensity": 4, "raman_active": false, "kinetic_energy": "O 48%, Ba 32%"}, {"frequency_cm-1": 113, "symmetry": "Au", "relative_intensity": 4, "raman_active": false, "kinetic_energy": "Ba 53%, O 28%"}, {"frequency_cm-1": 118, "symmetry": "Ag", "relative_intensity": null, "raman_active": true, "kinetic_energy": "O 50%, Si 20%, Zn 17%"}, {"frequency_cm-1": 121, "symmetry": "Ag", "relative_intensity": null, "raman_active": true, "kinetic_energy": "Ba 41%, O 28%, Zn 26%"}, {"frequency_cm-1": 140, "symmetry": "Ag", "relative_intensity": null, "raman_active": true, "kinetic_energy": "O 49%, Zn 36%"}, {"frequency_cm-1": 142, "symmetry": "Au", "relative_intensity": 4, "raman_active": false, "kinetic_energy": "O 58%, Ba 22%"}, {"frequency_cm-1": 142, "symmetry": "Ag", "relative_intensity": null, "raman_active": true, "kinetic_energy": "Zn 39%, O 36%, Si 17%"}, {"frequency_cm-1": 154, "symmetry": "Ag", "relative_intensity": null, "raman_active": true, "kinetic_energy": "O 65%, Ba 17%"}, {"frequency_cm-1": 161, "symmetry": "Au", "relative_intensity": 0, "raman_active": false, "kinetic_energy": "O 47%, Zn 30%, Ba 20%"}, {"frequency_cm-1": 171, "symmetry": "Au", "relative_intensity": 8, "raman_active": false, "kinetic_energy": "O 52%, Zn 28%"}, {"frequency_cm-1": 176, "symmetry": "Ag", "relative_intensity": null, "raman_active": true, "kinetic_energy": "O 64%, Si 19%, Zn 15%"}, {"frequency_cm-1": 182, "symmetry": "Au", "relative_intensity": 7, "raman_active": false, "kinetic_energy": "O 44%, Zn 37%, Si 18%"}, {"frequency_cm-1": 184, "symmetry": "Au", "relative_intensity": 10, "raman_active": false, "kinetic_energy": "O 60%, Zn 34%"}, {"frequency_cm-1": 193, "symmetry": "Ag", "relative_intensity": null, "raman_active": true, "kinetic_energy": "O 74%, Si 19%"}, {"frequency_cm-1": 210, "symmetry": "Ag", "relative_intensity": null, "raman_active": true, "kinetic_energy": "O 52%, Zn 26%, Si 21%"}, {"frequency_cm-1": 233, "symmetry": "Au", "relative_intensity": 1, "raman_active": false, "kinetic_energy": "O 78%"}, {"frequency_cm-1": 248, "symmetry": "Ag", "relative_intensity": null, "raman_active": true, "kinetic_energy": "O 75%"}, {"frequency_cm-1": 266, "symmetry": "Au", "relative_intensity": 6, "raman_active": false, "kinetic_energy": "O 80%"}, {"frequency_cm-1": 273, "symmetry": "Au", "relative_intensity": 4, "raman_active": false, "kinetic_energy": "O 72%"}, {"frequency_cm-1": 277, "symmetry": "Ag", "relative_intensity": null, "raman_active": true, "kinetic_energy": "O 77%, Si 18%"}, {"frequency_cm-1": 282, "symmetry": "Ag", "relative_intensity": null, "raman_active": true, "kinetic_energy": "O 68%, Si 21%"}, {"frequency_cm-1": 304, "symmetry": "Au", "relative_intensity": 2, "raman_active": false, "kinetic_energy": "O 79%"}, {"frequency_cm-1": 319, "symmetry": "Au", "relative_intensity": 2, "raman_active": false, "kinetic_energy": "O 96%"}, {"frequency_cm-1": 323, "symmetry": "Ag", "relative_intensity": null, "raman_active": true, "kinetic_energy": "O 79%"}, {"frequency_cm-1": 332, "symmetry": "Ag", "relative_intensity": null, "raman_active": true, "kinetic_energy": "O 76%, Si 18%"}, {"frequency_cm-1": 338, "symmetry": "Au", "relative_intensity": 0, "raman_active": false, "kinetic_energy": "O 90%"}, {"frequency_cm-1": 362, "symmetry": "Au", "relative_intensity": 5, "raman_active": false, "kinetic_energy": "O 61%, Si 32%"}, {"frequency_cm-1": 374, "symmetry": "Ag", "relative_intensity": null, "raman_active": true, "kinetic_energy": "O 81%, Si 15%"}, {"frequency_cm-1": 386, "symmetry": "Ag", "relative_intensity": null, "raman_active": true, "kinetic_energy": "O 79%, Si 17%"}, {"frequency_cm-1": 400, "symmetry": "Au", "relative_intensity": 3, "raman_active": false, "kinetic_energy": "O 80%, Si 19%"}, {"frequency_cm-1": 407, "symmetry": "Au", "relative_intensity": 26, "raman_active": false, "kinetic_energy": "O 70%, Si 29%"}, {"frequency_cm-1": 419, "symmetry": "Ag", "relative_intensity": null, "raman_active": true, "kinetic_energy": "O 80%, Si 16%"}, {"frequency_cm-1": 428, "symmetry": "Au", "relative_intensity": 6, "raman_active": false, "kinetic_energy": "O 78%, Si 19%"}, {"frequency_cm-1": 432, "symmetry": "Ag", "relative_intensity": null, "raman_active": true, "kinetic_energy": "O 72%, Si 24%"}, {"frequency_cm-1": 443, "symmetry": "Au", "relative_intensity": 23, "raman_active": false, "kinetic_energy": "O 79%, Si 20%"}, {"frequency_cm-1": 453, "symmetry": "Ag", "relative_intensity": null, "raman_active": true, "kinetic_energy": "O 74%, Si 22%"}, {"frequency_cm-1": 469, "symmetry": "Au", "relative_intensity": 31, "raman_active": false, "kinetic_energy": "O 69%, Si 26%"}, {"frequency_cm-1": 475, "symmetry": "Ag", "relative_intensity": null, "raman_active": true, "kinetic_energy": "O 70%, Si 28%"}, {"frequency_cm-1": 480, "symmetry": "Au", "relative_intensity": 14, "raman_active": false, "kinetic_energy": "O 80%, Si 18%"}, {"frequency_cm-1": 491, "symmetry": "Ag", "relative_intensity": null, "raman_active": true, "kinetic_energy": "O 72%, Si 26%"}, {"frequency_cm-1": 495, "symmetry": "Au", "relative_intensity": 23, "raman_active": false, "kinetic_energy": "O 64%, Si 33%"}, {"frequency_cm-1": 510, "symmetry": "Ag", "relative_intensity": null, "raman_active": true, "kinetic_energy": "O 79%, Si 20%"}, {"frequency_cm-1": 537, "symmetry": "Au", "relative_intensity": 10, "raman_active": false, "kinetic_energy": "O 66%, Si 29%"}, {"frequency_cm-1": 538, "symmetry": "Ag", "relative_intensity": null, "raman_active": true, "kinetic_energy": "O 67%, Si 27%"}, {"frequency_cm-1": 574, "symmetry": "Ag", "relative_intensity": null, "raman_active": true, "kinetic_energy": "O 58%, Si 41%"}, {"frequency_cm-1": 620, "symmetry": "Au", "relative_intensity": 17, "raman_active": false, "kinetic_energy": "Si 59%, O 39%"}, {"frequency_cm-1": 643, "symmetry": "Au", "relative_intensity": 18, "raman_active": false, "kinetic_energy": "O 51%, Si 49%"}, {"frequency_cm-1": 701, "symmetry": "Ag", "relative_intensity": null, "raman_active": true, "kinetic_energy": "Si 63%, O 36%"}, {"frequency_cm-1": 707, "symmetry": "Ag", "relative_intensity": null, "raman_active": true, "kinetic_energy": "Si 67%, O 32%"}, {"frequency_cm-1": 723, "symmetry": "Au", "relative_intensity": 7, "raman_active": false, "kinetic_energy": "Si 65%, O 35%", "motion": "stretches Si–O"}, {"frequency_cm-1": 751, "symmetry": "Au", "relative_intensity": 9, "raman_active": false, "kinetic_energy": "Si 74%, O 26%", "motion": "stretches Si–O"}, {"frequency_cm-1": 794, "symmetry": "Ag", "relative_intensity": null, "raman_active": true, "kinetic_energy": "Si 73%, O 27%", "motion": "stretches Si–O"}, {"frequency_cm-1": 936, "symmetry": "Au", "relative_intensity": 99, "raman_active": false, "kinetic_energy": "O 72%, Si 28%", "motion": "stretches Si–O"}, {"frequency_cm-1": 940, "symmetry": "Ag", "relative_intensity": null, "raman_active": true, "kinetic_energy": "O 70%, Si 29%", "motion": "stretches Si–O"}, {"frequency_cm-1": 973, "symmetry": "Au", "relative_intensity": 100, "raman_active": false, "kinetic_energy": "O 72%, Si 28%", "motion": "stretches Si–O"}, {"frequency_cm-1": 979, "symmetry": "Ag", "relative_intensity": null, "raman_active": true, "kinetic_energy": "O 70%, Si 30%", "motion": "stretches Si–O"}, {"frequency_cm-1": 990, "symmetry": "Ag", "relative_intensity": null, "raman_active": true, "kinetic_energy": "O 75%, Si 25%", "motion": "stretches Si–O"}, {"frequency_cm-1": 997, "symmetry": "Au", "relative_intensity": 79, "raman_active": false, "kinetic_energy": "O 68%, Si 32%", "motion": "stretches Si–O"}, {"frequency_cm-1": 1016, "symmetry": "Ag", "relative_intensity": null, "raman_active": true, "kinetic_energy": "O 76%, Si 24%", "motion": "stretches Si–O"}, {"frequency_cm-1": 1025, "symmetry": "Ag", "relative_intensity": null, "raman_active": true, "kinetic_energy": "O 59%, Si 41%", "motion": "stretches Si–O"}, {"frequency_cm-1": 1038, "symmetry": "Au", "relative_intensity": 29, "raman_active": false, "kinetic_energy": "O 61%, Si 39%", "motion": "stretches Si–O"}, {"frequency_cm-1": 1064, "symmetry": "Au", "relative_intensity": 78, "raman_active": false, "kinetic_energy": "O 76%, Si 24%", "motion": "stretches Si–O"}, {"frequency_cm-1": 1075, "symmetry": "Ag", "relative_intensity": null, "raman_active": true, "kinetic_energy": "O 67%, Si 33%", "motion": "stretches Si–O"}, {"frequency_cm-1": 1076, "symmetry": "Au", "relative_intensity": 25, "raman_active": false, "kinetic_energy": "O 68%, Si 32%", "motion": "stretches Si–O"}, {"frequency_cm-1": 1084, "symmetry": "Ag", "relative_intensity": null, "raman_active": true, "kinetic_energy": "O 80%, Si 20%", "motion": "stretches Si–O"}, {"frequency_cm-1": 1090, "symmetry": "Au", "relative_intensity": 39, "raman_active": false, "kinetic_energy": "O 75%, Si 25%", "motion": "stretches Si–O"}, {"frequency_cm-1": 1117, "symmetry": "Ag", "relative_intensity": null, "raman_active": true, "kinetic_energy": "O 82%, Si 18%", "motion": "stretches Si–O"}, {"frequency_cm-1": 1120, "symmetry": "Au", "relative_intensity": 52, "raman_active": false, "kinetic_energy": "O 83%, Si 17%", "motion": "stretches Si–O"}]}, "structure": {"cell": {"a": 7.306, "b": 7.583, "c": 8.189, "alpha": 113.33, "beta": 103.96, "gamma": 102.53}, "sites": [["Ba", "2i", 0.1301, 0.2878, 0.2592], ["Zn", "2i", 0.2136, 0.8201, 0.2044], ["Si", "2i", 0.2491, 0.1846, 0.8364], ["Si", "2i", 0.3314, 0.5842, 0.8291], ["Si", "2i", 0.366, 0.8063, 0.5907], ["O", "2i", 0.0424, 0.1288, 0.8703], ["O", "2i", 0.1993, 0.6743, 0.9442], ["O", "2i", 0.2553, 0.6948, 0.3632], ["O", "2i", 0.2701, 0.3357, 0.7408], ["O", "2i", 0.2688, 0.9724, 0.6996], ["O", "2i", 0.29, 0.6122, 0.6365], ["O", "2i", 0.3942, 0.1037, 0.3266], ["O", "2i", 0.4261, 0.3061, 0.0499]], "relaxed_in": "r²SCAN", "starting_structure": "a guess, made by putting other elements into another crystal's structure, and relaxing or resizing it with learned potentials"}, "ground_state": {"method": "r²SCAN", "program": "dft", "energy_above_hull_meV_per_atom": 0, "magnetic_order": "none"}, "notes_on_the_results": {"notes": ["The second strongest line, at 936 cm⁻¹, is 99% as strong as the strongest, so a small error could make them change places.", "The Born charges, as means over directions and each element's atoms, are 2.66 for Ba, 2.02 for Zn, 3.20 for Si and −1.78 for O. A line's dipole needn't follow from the mean Born charges, since their principal values run from −3.17 to −1.01 for O."]}, "run_times": {"this_property": ["r²SCAN DFPT Γ-point phonons, permittivity and Born charges with their ground state (26 atoms, 36 k-points, further k-points of its own for the field's response): 1.7 min on 16 vCPUs (AMD EPYC)."]}}